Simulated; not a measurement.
{"series": "The Σ11 (332)[1-10] symmetric tilt boundary in CsCl type crystals", "what_changes": "the crystal", "about": "These values are gathered from the members' own records, and the series may have further members that aren't given here. A pair of members is compared in the methods that have both. The methods disagree on it if two put it in opposite orders, each by more than any stated margin, and it's otherwise too close to tell if one is within that margin. Signs are counted likewise. A percentage is null where the mean size is within the margin. Agreement between methods doesn't show that they're right.", "quantities": [{"quantity": "the boundary's energy, in J/m²", "methods_and_checks": [{"for": ["CoAl"], "about": "DFT at 0 K in the DFT code, on the lowest form that a search with potentials found, but for any that was set aside. The boundary has the crystal's own composition. The parted faces keep the boundary's repeat, with no larger reconstruction, and may keep part of the boundary. A larger repeat or a further search may find a weaker cut. Our energies of conducting compounds' boundaries have no lab check, as we found no usable measurement."}, {"for": ["IrAl", "NiAl", "RhAl", "RuAl"], "about": "DFT at 0 K in the DFT code, on the lowest form that a search with potentials found, but for any that was set aside. r²SCAN relaxed it, and PBEsol and RPBE are single points, scaled to their own bulk volumes. The boundary has the crystal's own composition. The parted faces keep the boundary's repeat, with no larger reconstruction, and may keep part of the boundary. A larger repeat or a further search may find a weaker cut. Our energies of conducting compounds' boundaries have no lab check, as we found no usable measurement."}], "members": [{"member": "CoAl"}, {"member": "IrAl", "r²SCAN": 1.364, "PBEsol": 1.272, "RPBE": 1.108}, {"member": "NiAl", "r²SCAN": 0.906, "PBEsol": 0.822, "RPBE": 0.74}, {"member": "RhAl", "r²SCAN": 1.526, "PBEsol": 1.524, "RPBE": 1.316}, {"member": "RuAl", "r²SCAN": 1.293, "PBEsol": 1.27, "RPBE": 1.144}]}, {"quantity": "the work of separation, in J/m²", "methods_and_checks": [{"for": ["CoAl"], "about": "DFT at 0 K in the DFT code, on the lowest form that a search with potentials found, but for any that was set aside. The boundary has the crystal's own composition. The parted faces keep the boundary's repeat, with no larger reconstruction, and may keep part of the boundary. A larger repeat or a further search may find a weaker cut. Our energies of conducting compounds' boundaries have no lab check, as we found no usable measurement."}, {"for": ["IrAl", "NiAl", "RhAl", "RuAl"], "about": "DFT at 0 K in the DFT code, on the lowest form that a search with potentials found, but for any that was set aside. r²SCAN relaxed it, and PBEsol and RPBE are single points, scaled to their own bulk volumes. The boundary has the crystal's own composition. The parted faces keep the boundary's repeat, with no larger reconstruction, and may keep part of the boundary. A larger repeat or a further search may find a weaker cut. Our energies of conducting compounds' boundaries have no lab check, as we found no usable measurement."}], "members": [{"member": "CoAl"}, {"member": "IrAl", "r²SCAN": 3.49, "PBEsol": 3.73, "RPBE": 2.91}, {"member": "NiAl", "r²SCAN": 3.31, "PBEsol": 3.48, "RPBE": 2.7}, {"member": "RhAl", "r²SCAN": 3.29, "PBEsol": 3.45, "RPBE": 2.64}, {"member": "RuAl", "r²SCAN": 4.39, "PBEsol": 4.7, "RPBE": 3.75}]}, {"quantity": "the excess volume, in Å³/Å²", "methods_and_checks": [{"for": ["CoAl"], "about": "DFT at 0 K in the DFT code, on the lowest form that a search with potentials found, but for any that was set aside. The boundary has the crystal's own composition. The parted faces keep the boundary's repeat, with no larger reconstruction, and may keep part of the boundary. A larger repeat or a further search may find a weaker cut. Our energies of conducting compounds' boundaries have no lab check, as we found no usable measurement."}, {"for": ["IrAl", "NiAl", "RhAl", "RuAl"], "about": "DFT at 0 K in the DFT code, on the lowest form that a search with potentials found, but for any that was set aside. r²SCAN relaxed it, and PBEsol and RPBE are single points, scaled to their own bulk volumes. The boundary has the crystal's own composition. The parted faces keep the boundary's repeat, with no larger reconstruction, and may keep part of the boundary. A larger repeat or a further search may find a weaker cut. Our energies of conducting compounds' boundaries have no lab check, as we found no usable measurement."}], "members": [{"member": "CoAl"}, {"member": "IrAl", "r²SCAN": 0.6}, {"member": "NiAl", "r²SCAN": 0.32}, {"member": "RhAl", "r²SCAN": 0.34}, {"member": "RuAl", "r²SCAN": 0.24}]}]}